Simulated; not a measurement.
{"subject": "Diffusion of O in place of N, with one N vacancy, along the Σ3 (111)[1-10] symmetric tilt boundary of TiN (rock salt)", "series": ["Vacancies, alone or with a guest, diffusing along the Σ3 (111)[1-10] symmetric tilt boundary of TiN (rock salt), in which the moving element changes", "Diffusion of O in place of N, with one N vacancy, along grain boundaries of TiN (rock salt), in which the boundary changes"], "method": "Plane-wave PAW r²SCAN, at a cutoff of 540 eV, with no spin–orbit coupling, zero-point energy, tunnelling or entropy. The periodic cell has 180 sites and one defect, 9.0 Å from its images. Its size is fixed, as are the atoms at its second boundary, 12.3 Å away. The perfect crystal's cell has 128 sites, and meshes that are about as dense. A learned potential proposed the defect's forms and the hops between them, some of several atoms at once, within about 4.5 Å of the boundary. An optimiser of ours then relaxed on r²SCAN's forces the forms that might be lowest, and the forms and saddles of the lowest routes, aiming at 0.03 eV/Å, on 6 k-points and with a Gaussian smearing of 0.25 eV. Those runs had no spin. Each relaxed hop was traced from end to end, in steps that move no atom by more than about 1 Å, so a short one may have no points but its ends and its top. No frequencies were calculated. Each energy is a single point on 34 k-points, with a search for lower electronic states, extrapolated from a smearing of 0.15 eV. There the program solves a few k-points and interpolates to the rest, and the search's trials take a coarser mesh. The other methods are such single points on r²SCAN's deciding structures, on 34 k-points, scaled to their own volume of TiN: PBEsol (510 eV, lengths × 0.9931) and RPBE (510 eV, lengths × 1.01). Lengths, charges and moments are r²SCAN's. A route is a chain of hops that carries O on without end, at least partly along the named direction, and its migration barrier is its highest point over that defect's lowest form. A guest and its vacancy or extra atom travel together, within about half the cell's width, so routes on which they part are left out. Of the host's atoms only N was sent from site to site, so forms and routes with antisites weren't sought, though any that turned up count. They could raise or lower the barrier. Each migration barrier counts from the lowest state in its own cell, so where the boundary binds the mover it can have a higher one than the crystal and still carry more.", "known_errors": "In random cases without a gap, a second search, twice as hard and on another potential, changed the easiest direction's value by 0.03 eV on average (2% of the mean value), and by over 0.1 eV in 4 of 32, and the other direction's by 0.02 eV on average (1% of the mean value), and by over 0.1 eV in 3 of 32. In tests, mostly of metals' grain boundaries, a new search in a cell of about twice the area changed the easiest direction's value by 0.15 eV on average (8% of the mean value), and by over 0.1 eV in 7 of 12, and the other direction's by 0.13 eV on average (6% of the mean value), and by over 0.1 eV in 3 of 11. One ordered boundary or interface at 0 K isn't a real one, which is more disordered and has many routes.", "lab_check": "Too few measurements could be compared to pass or fail our migration barriers in conducting compounds. The mean error of r²SCAN was 1.56 eV for 3 loosely measured activation energies of guests in films of TiN (205% of their size, with all of ours too high). Such measurements disagree widely, and a film may have open gaps between its grains.", "clean_boundary": {"method": "r²SCAN", "crystal": "rock salt", "sigma": 3, "disorientation_deg": 60.0, "energy_J_m2": 0.437, "excess_volume_A": 0.09, "roomiest_hole_radius_A": 1.84, "roomiest_hole_radius_in_the_bulk_A": 1.83, "repeat_in_coincidence_cells": 1, "found_by": "A search of 1,149 trials on interatomic potentials, ranked by the learned PET-MAD, varied the grains' slide, the boundary's number of atoms and its repeat, at the crystal's composition. r²SCAN relaxed the lowest candidates, and this is the lowest of those that ended soundly, or the simplest that ties with it."}, "in_the_perfect_crystal": [{"defect": "O in place of N, with one N vacancy", "searched": {"PET-MAD": {"starts": 20, "forms": 9, "paths": 31}, "r²SCAN": {"forms": 6, "paths": 2}}, "forms": [{"form": "A", "O": {"neighbours_A": {"Ti": [2.2, 2.21, 2.21, 2.21, 2.21, 2.21]}, "next_atom_beyond_those_A": 2.98, "Voronoi_volume_A3": 10.6, "from_the_nearest_N_site_A": 0.0}, "emptiest_N_site_before_it_was_emptied": {"neighbours_A": {"Ti": [2.12, 2.12, 2.12, 2.12, 2.12, 2.12]}, "next_atom_beyond_those_A": 2.99, "Voronoi_volume_A3": 9.5}, "nearest_atom_to_that_site_now_A": 2.19, "O_to_that_A": 5.18, "over_the_lowest_form_eV": {"r²SCAN": 0.0}}, {"form": "B", "O": {"neighbours_A": {"Ti": [2.2, 2.2, 2.2, 2.2, 2.21, 2.21]}, "next_atom_beyond_those_A": 2.97, "Voronoi_volume_A3": 10.6, "from_the_nearest_N_site_A": 0.0}, "emptiest_N_site_before_it_was_emptied": {"neighbours_A": {"Ti": [2.12, 2.12, 2.12, 2.12, 2.12, 2.12]}, "next_atom_beyond_those_A": 2.99, "Voronoi_volume_A3": 9.5}, "nearest_atom_to_that_site_now_A": 2.18, "O_to_that_A": 5.99, "over_the_lowest_form_eV": {"r²SCAN": 0.02}}, {"form": "C", "O": {"neighbours_A": {"Ti": [2.18, 2.18, 2.2, 2.2, 2.21, 2.21]}, "next_atom_beyond_those_A": 2.97, "Voronoi_volume_A3": 10.5, "from_the_nearest_N_site_A": 0.0}, "emptiest_N_site_before_it_was_emptied": {"neighbours_A": {"Ti": [2.12, 2.12, 2.12, 2.12, 2.12, 2.12]}, "next_atom_beyond_those_A": 2.99, "Voronoi_volume_A3": 9.5}, "nearest_atom_to_that_site_now_A": 2.18, "O_to_that_A": 2.99, "over_the_lowest_form_eV": {"r²SCAN": 0.1}}, {"form": "D", "O": {"neighbours_A": {"Ti": [1.84, 1.84, 2.06, 2.06], "N": [2.32, 2.32]}, "next_atom_beyond_those_A": 3.03, "Voronoi_volume_A3": 10.5, "from_the_nearest_N_site_A": 1.59, "Bader_charge_e": -1.33}, "emptiest_N_site_before_it_was_emptied": {"neighbours_A": {"Ti": [2.12, 2.12, 2.12, 2.12, 2.12, 2.12]}, "next_atom_beyond_those_A": 2.99, "Voronoi_volume_A3": 9.5}, "nearest_atom_to_that_site_now_A": 1.6, "O_to_that_A": 1.6, "over_the_lowest_form_eV": {"r²SCAN": 2.69}}], "main_hops": [{"hop": 1, "between_forms": ["D", "C"], "atoms_that_move_A": [["O", 1.59]], "O_at_the_top": {"neighbours_A": {"Ti": [1.84, 1.84, 2.05, 2.29], "N": [2.39, 2.39]}, "next_atom_beyond_those_A": 2.9, "Voronoi_volume_A3": 10.8, "Bader_charge_e": -1.34}, "top_over_its_two_ends_eV": {"r²SCAN": [0.06, 2.65]}, "top_over_the_lowest_form_eV": {"r²SCAN": 2.75}}, {"hop": 2, "between_forms": ["C", "C"], "atoms_that_move_A": [["N", 2.95]], "N_at_the_top": {"neighbours_A": {"Ti": [1.82, 1.85, 1.99, 2.17]}, "next_atom_beyond_those_A": 2.38, "Voronoi_volume_A3": 10.5, "Bader_charge_e": -1.62}, "top_over_its_two_ends_eV": {"r²SCAN": [3.31, 3.31]}, "top_over_the_lowest_form_eV": {"r²SCAN": 3.41}}], "lowest_route_in_any_direction": {"hops_in_a_repeat": 5, "repeat_A": 3.0, "highest_hop": 2, "migration_barrier_eV": {"r²SCAN": 3.41, "PBEsol": 3.36, "RPBE": 3.01}}}], "at_the_boundary": [{"defect": "O in place of N, with one N vacancy", "searched": {"PET-MAD": {"starts": 50, "forms": 25, "paths": 153}, "r²SCAN": {"forms": 11, "paths": 3, "further_tops_looked_at": 2}}, "forms": [{"form": "A", "O": {"height_A": 1.32, "neighbours_A": {"Ti": [2.18, 2.18, 2.18, 2.23, 2.23, 2.23]}, "next_atom_beyond_those_A": 2.58, "Voronoi_volume_A3": 10.4, "from_the_nearest_N_site_A": 0.03, "Bader_charge_e": -1.43}, "emptiest_N_site_before_it_was_emptied": {"height_A": 1.29, "neighbours_A": {"Ti": [2.1, 2.1, 2.1, 2.16, 2.16, 2.16]}, "next_atom_beyond_those_A": 2.59, "Voronoi_volume_A3": 9.5}, "nearest_atom_to_that_site_now_A": 2.16, "O_to_that_A": 5.8, "over_the_lowest_form_eV": {"r²SCAN": 0.0}}, {"form": "B", "O": {"height_A": 1.32, "neighbours_A": {"Ti": [2.18, 2.18, 2.18, 2.22, 2.22, 2.22]}, "next_atom_beyond_those_A": 2.59, "Voronoi_volume_A3": 10.4, "from_the_nearest_N_site_A": 0.03, "Bader_charge_e": -1.43}, "emptiest_N_site_before_it_was_emptied": {"height_A": 1.29, "neighbours_A": {"Ti": [2.1, 2.1, 2.1, 2.16, 2.16, 2.16]}, "next_atom_beyond_those_A": 2.59, "Voronoi_volume_A3": 9.5}, "nearest_atom_to_that_site_now_A": 2.16, "O_to_that_A": 5.18, "over_the_lowest_form_eV": {"r²SCAN": 0.02}}, {"form": "C", "O": {"height_A": 1.33, "neighbours_A": {"Ti": [2.16, 2.16, 2.16, 2.23, 2.23, 2.23]}, "next_atom_beyond_those_A": 2.59, "Voronoi_volume_A3": 10.3, "from_the_nearest_N_site_A": 0.04, "Bader_charge_e": -1.44}, "emptiest_N_site_before_it_was_emptied": {"height_A": 1.29, "neighbours_A": {"Ti": [2.1, 2.1, 2.1, 2.16, 2.16, 2.16]}, "next_atom_beyond_those_A": 2.59, "Voronoi_volume_A3": 9.5}, "nearest_atom_to_that_site_now_A": 2.16, "O_to_that_A": 5.81, "over_the_lowest_form_eV": {"r²SCAN": 0.05}}, {"form": "D", "O": {"height_A": 1.31, "neighbours_A": {"Ti": [2.15, 2.16, 2.17, 2.2, 2.21, 2.22]}, "next_atom_beyond_those_A": 2.58, "Voronoi_volume_A3": 10.2, "from_the_nearest_N_site_A": 0.02, "Bader_charge_e": -1.45}, "emptiest_N_site_before_it_was_emptied": {"height_A": 1.29, "neighbours_A": {"Ti": [2.1, 2.1, 2.1, 2.16, 2.16, 2.16]}, "next_atom_beyond_those_A": 2.59, "Voronoi_volume_A3": 9.5}, "nearest_atom_to_that_site_now_A": 2.15, "O_to_that_A": 3.0, "over_the_lowest_form_eV": {"r²SCAN": 0.13}}, {"form": "E", "O": {"height_A": 1.49, "neighbours_A": {"Ti": [1.85, 1.85, 2.09, 2.09], "N": [2.36, 2.38]}, "next_atom_beyond_those_A": 2.96, "Voronoi_volume_A3": 10.7, "from_the_nearest_N_site_A": 1.56, "Bader_charge_e": -1.34}, "emptiest_N_site_before_it_was_emptied": {"height_A": 1.29, "neighbours_A": {"Ti": [2.1, 2.1, 2.1, 2.16, 2.16, 2.16]}, "next_atom_beyond_those_A": 2.59, "Voronoi_volume_A3": 9.5}, "nearest_atom_to_that_site_now_A": 1.57, "O_to_that_A": 1.57, "over_the_lowest_form_eV": {"r²SCAN": 2.45}}], "main_hops": [{"hop": 1, "between_forms": ["D", "E"], "atoms_that_move_A": [["O", 1.56]], "O_at_the_top": {"height_A": 1.45, "neighbours_A": {"Ti": [1.85, 1.85]}, "next_atom_beyond_those_A": 2.07, "Voronoi_volume_A3": 11.0, "Bader_charge_e": -1.34}, "top_over_its_two_ends_eV": {"r²SCAN": [2.35, 0.03]}, "top_over_the_lowest_form_eV": {"r²SCAN": 2.48}}, {"hop": 2, "between_forms": ["D", "D"], "atoms_that_move_A": [["N", 2.97]], "N_at_the_top": {"height_A": 1.48, "neighbours_A": {"Ti": [1.84, 1.85, 2.01, 2.15]}, "next_atom_beyond_those_A": 2.41, "Voronoi_volume_A3": 10.6, "Bader_charge_e": -1.63}, "top_over_its_two_ends_eV": {"r²SCAN": [2.95, 2.95]}, "top_over_the_lowest_form_eV": {"r²SCAN": 3.09}}], "lowest_route_along_[1-10]": {"hops_in_a_repeat": 5, "repeat_A": {"[1-10]": 1.5, "[11-2]": 2.59}, "highest_hop": 2, "migration_barrier_eV": {"r²SCAN": 3.09, "PBEsol": 3.15, "RPBE": 2.77}}, "lowest_route_along_[11-2]": {"hops_in_a_repeat": 5, "repeat_A": {"[1-10]": 1.5, "[11-2]": 2.59}, "highest_hop": 2, "migration_barrier_eV": {"r²SCAN": 3.09, "PBEsol": 3.15, "RPBE": 2.77}}}], "result": {"in the perfect crystal": {"migration_barrier_eV": {"r²SCAN": 3.41, "PBEsol": 3.36, "RPBE": 3.01}}, "along [1-10]": {"migration_barrier_eV": {"r²SCAN": 3.09, "PBEsol": 3.15, "RPBE": 2.77}}, "along [11-2]": {"migration_barrier_eV": {"r²SCAN": 3.09, "PBEsol": 3.15, "RPBE": 2.77}}, "segregation_energy_eV_negative_if_bound": {"r²SCAN": -0.22, "PBEsol": -0.17, "RPBE": -0.16}, "easiest_top_over_the_lowest_state_in_the_perfect_crystal_eV": {"r²SCAN": 2.87, "PBEsol": 2.98, "RPBE": 2.61}, "easiest_direction_less_the_perfect_crystal_eV": {"r²SCAN": -0.32, "PBEsol": -0.21, "RPBE": -0.24}, "agreement": "The methods agree on the sign. In r²SCAN, PBEsol and RPBE the migration barrier is lower along the boundary. They span 0.11 eV, or 34% of the largest.", "with_the_segregation_energy_counted": {"about": "That difference plus the segregation energy is the change in the activation energy of the flux that this defect carries, while it's dilute and in equilibrium with the perfect crystal. A strongly bound one soon fills its sites, and then gains less. Another defect may carry more.", "easiest_direction_less_the_perfect_crystal_eV": {"r²SCAN": -0.54, "PBEsol": -0.38, "RPBE": -0.4}, "agreement": "The methods agree on the sign. In r²SCAN, PBEsol and RPBE that flux has a lower activation energy along the boundary. They span 0.16 eV, or 30% of the largest."}, "log10_rates": {"about": "The common logarithm of (kT/h) exp(−E/kT), per second, with that migration barrier as E. The prefactor is assumed, and entropies and correlation are left out, so it may be off by a few powers of ten. It's for a defect that is already there.", "at_100_C": {"easiest direction": {"r²SCAN": -28.8, "PBEsol": -29.7, "RPBE": -24.5, "spread": 5.2}, "perfect crystal": {"r²SCAN": -33.2, "PBEsol": -32.5, "RPBE": -27.8, "spread": 5.4}}, "at_400_C": {"easiest direction": {"r²SCAN": -10.0, "PBEsol": -10.4, "RPBE": -7.6, "spread": 2.8}, "perfect crystal": {"r²SCAN": -12.4, "PBEsol": -12.0, "RPBE": -9.4, "spread": 3.0}}}}, "structures": {"of": "O in place of N, with one N vacancy, at the boundary, relaxed in r²SCAN", "cell_A": [[8.9778, 0.0, 0.0], [4.4889, 7.775, 0.0], [0.0, 0.0, 24.6156]], "boundary_at_z_A": 12.31, "symbols": "Ti Ti Ti Ti Ti Ti Ti Ti Ti N N N N N N N N N N N N N N N N N N Ti Ti Ti Ti Ti Ti Ti Ti Ti Ti Ti Ti Ti Ti Ti Ti Ti Ti Ti Ti Ti Ti Ti Ti Ti Ti Ti Ti Ti Ti Ti Ti Ti Ti Ti Ti Ti Ti Ti Ti Ti Ti Ti Ti Ti Ti Ti Ti Ti Ti Ti Ti Ti Ti Ti Ti Ti Ti Ti Ti Ti Ti Ti Ti Ti Ti Ti Ti Ti Ti Ti Ti Ti Ti Ti Ti Ti Ti Ti Ti Ti N N N N N N N N N N N N N N N N N N N N N N N N N N N N N N N N N N N N N N N N N N N N N N N N N N N N N N N N N N N N N N N N N N N N N N O", "lowest_form_A": [[3.74, 2.16, 0.0], [5.24, 4.75, 0.0], [6.73, 7.34, 0.0], [6.73, 2.16, 0.0], [8.23, 4.75, 0.0], [9.73, 7.34, 0.0], [9.73, 2.16, 0.0], [11.22, 4.75, 0.0], [12.72, 7.34, 0.0], [0.75, 0.43, 1.29], [0.75, 0.43, 23.32], [2.24, 3.02, 1.29], [2.24, 3.02, 23.32], [3.74, 5.62, 1.29], [3.74, 5.62, 23.32], [3.74, 0.43, 1.29], [3.74, 0.43, 23.32], [5.24, 3.02, 1.29], [5.24, 3.02, 23.32], [6.73, 5.62, 1.29], [6.73, 5.62, 23.32], [6.73, 0.43, 1.29], [6.73, 0.43, 23.32], [8.23, 3.02, 1.29], [8.23, 3.02, 23.32], [9.73, 5.62, 1.29], [9.73, 5.62, 23.32], [2.24, 1.3, 2.48], [0.75, 0.43, 4.94], [3.74, 2.16, 7.36], [2.18, 1.26, 9.76], [0.75, 0.43, 12.31], [2.24, 1.29, 14.78], [3.74, 2.16, 17.25], [0.75, 0.43, 19.67], [2.25, 1.3, 22.13], [3.74, 3.89, 2.48], [2.24, 3.02, 4.95], [5.24, 4.74, 7.36], [3.74, 3.96, 9.76], [2.21, 3.04, 12.35], [3.74, 3.89, 14.77], [5.25, 4.76, 17.24], [2.25, 3.02, 19.68], [3.74, 3.89, 22.13], [5.23, 6.48, 2.48], [3.74, 5.62, 4.94], [6.74, 7.34, 7.36], [5.24, 6.48, 9.83], [3.74, 5.6, 12.31], [5.25, 6.47, 14.78], [6.74, 7.33, 17.24], [3.74, 5.61, 19.67], [5.24, 6.48, 22.13], [5.24, 1.3, 2.48], [3.74, 0.43, 4.95], [6.72, 2.17, 7.36], [5.3, 1.26, 9.76], [3.74, 0.39, 12.35], [5.24, 1.29, 14.78], [6.74, 2.16, 17.24], [3.74, 0.44, 19.68], [5.24, 1.3, 22.13], [6.73, 3.89, 2.48], [5.24, 3.02, 4.95], [8.23, 4.75, 7.37], [6.74, 3.89, 9.87], [5.27, 3.04, 12.35], [6.69, 3.86, 14.83], [8.23, 4.75, 17.23], [5.23, 3.02, 19.68], [6.73, 3.89, 22.14], [8.23, 6.48, 2.48], [6.74, 5.61, 4.94], [9.72, 7.34, 7.36], [8.23, 6.47, 9.87], [6.69, 5.64, 12.27], [8.23, 6.52, 14.83], [9.72, 7.33, 17.24], [6.73, 5.62, 19.67], [8.23, 6.48, 22.14], [8.23, 1.29, 2.48], [6.74, 0.43, 4.94], [9.73, 2.17, 7.36], [8.23, 1.3, 9.83], [6.73, 0.43, 12.31], [8.23, 1.31, 14.78], [9.72, 2.17, 17.24], [6.73, 0.43, 19.67], [8.23, 1.3, 22.13], [9.73, 3.89, 2.48], [8.23, 3.03, 4.94], [11.22, 4.74, 7.36], [9.72, 3.89, 9.87], [8.23, 2.97, 12.27], [9.77, 3.86, 14.83], [11.21, 4.76, 17.24], [8.23, 3.02, 19.67], [9.73, 3.89, 22.14], [11.22, 6.48, 2.48], [9.72, 5.61, 4.94], [12.72, 7.34, 7.4], [11.22, 6.48, 9.83], [9.77, 5.64, 12.27], [11.21, 6.47, 14.78], [12.72, 7.34, 17.25], [9.73, 5.62, 19.67], [11.22, 6.48, 22.13], [3.74, 2.16, 3.7], [2.24, 1.29, 6.15], [0.74, 0.43, 8.6], [3.74, 2.16, 13.57], [0.75, 0.43, 16.01], [2.24, 1.29, 18.45], [3.74, 2.16, 20.91], [5.24, 4.75, 3.7], [3.74, 3.89, 6.15], [2.24, 3.02, 8.61], [5.22, 4.74, 11.01], [5.24, 4.75, 13.6], [2.25, 3.02, 16.01], [3.74, 3.89, 18.45], [5.24, 4.75, 20.91], [6.73, 7.34, 3.7], [5.24, 6.48, 6.16], [3.74, 5.62, 8.6], [6.74, 7.36, 11.01], [6.74, 7.33, 13.6], [3.74, 5.62, 16.01], [5.23, 6.48, 18.46], [6.73, 7.34, 20.91], [6.73, 2.16, 3.7], [5.24, 1.29, 6.15], [3.74, 0.43, 8.61], [6.71, 2.15, 11.01], [6.74, 2.16, 13.6], [3.74, 0.43, 16.01], [5.24, 1.29, 18.45], [6.74, 2.16, 20.91], [8.23, 4.75, 3.7], [6.74, 3.89, 6.15], [5.24, 3.02, 8.61], [8.23, 4.75, 11.12], [5.24, 3.02, 16.01], [6.74, 3.89, 18.46], [8.23, 4.75, 20.91], [9.72, 7.34, 3.7], [8.23, 6.47, 6.15], [6.74, 5.61, 8.61], [9.72, 7.36, 11.01], [9.72, 7.33, 13.6], [6.73, 5.61, 16.0], [8.23, 6.48, 18.46], [9.73, 7.34, 20.91], [9.73, 2.16, 3.7], [8.23, 1.29, 6.16], [6.74, 0.43, 8.6], [9.74, 2.15, 11.01], [9.72, 2.16, 13.6], [6.74, 0.43, 16.01], [8.23, 1.29, 18.46], [9.72, 2.16, 20.91], [11.22, 4.75, 3.7], [9.72, 3.89, 6.15], [8.23, 3.03, 8.61], [11.24, 4.74, 11.01], [11.22, 4.75, 13.6], [8.23, 3.02, 16.0], [9.72, 3.89, 18.46], [11.22, 4.75, 20.91], [12.72, 7.34, 3.7], [11.22, 6.48, 6.16], [9.72, 5.61, 8.61], [12.72, 7.34, 11.01], [12.72, 7.34, 13.61], [9.73, 5.61, 16.0], [11.23, 6.48, 18.46], [12.72, 7.34, 20.91], [3.74, 2.16, 10.99]], "top_of_the_easiest_route_A": [[3.74, 2.16, 0.0], [5.24, 4.75, 0.0], [6.73, 7.34, 0.0], [6.73, 2.16, 0.0], [8.23, 4.75, 0.0], [9.73, 7.34, 0.0], [9.73, 2.16, 0.0], [11.22, 4.75, 0.0], [12.72, 7.34, 0.0], [0.75, 0.43, 1.29], [0.75, 0.43, 23.32], [2.24, 3.02, 1.29], [2.24, 3.02, 23.32], [3.74, 5.62, 1.29], [3.74, 5.62, 23.32], [3.74, 0.43, 1.29], [3.74, 0.43, 23.32], [5.24, 3.02, 1.29], [5.24, 3.02, 23.32], [6.73, 5.62, 1.29], [6.73, 5.62, 23.32], [6.73, 0.43, 1.29], [6.73, 0.43, 23.32], [8.23, 3.02, 1.29], [8.23, 3.02, 23.32], [9.73, 5.62, 1.29], [9.73, 5.62, 23.32], [2.25, 1.3, 2.48], [0.77, 0.44, 4.93], [3.74, 2.16, 7.36], [2.18, 1.26, 9.77], [0.72, 0.42, 12.3], [2.22, 1.28, 14.8], [3.72, 2.15, 17.27], [0.74, 0.43, 19.67], [2.24, 1.3, 22.14], [3.74, 3.89, 2.48], [2.26, 3.04, 4.94], [5.24, 4.76, 7.35], [3.94, 3.88, 9.92], [2.19, 3.02, 12.34], [3.71, 3.9, 14.82], [5.22, 4.75, 17.27], [2.24, 3.02, 19.68], [3.74, 3.89, 22.14], [5.24, 6.48, 2.48], [3.75, 5.62, 4.93], [6.73, 7.34, 7.35], [5.24, 6.53, 9.8], [3.67, 5.63, 12.35], [5.21, 6.45, 14.78], [6.72, 7.34, 17.28], [3.73, 5.61, 19.68], [5.23, 6.48, 22.14], [5.24, 1.3, 2.48], [3.76, 0.43, 4.93], [6.74, 2.17, 7.35], [5.33, 1.36, 9.86], [3.71, 0.39, 12.35], [5.22, 1.27, 14.81], [6.72, 2.16, 17.27], [3.73, 0.43, 19.68], [5.23, 1.3, 22.14], [6.74, 3.89, 2.48], [5.24, 3.02, 4.94], [8.27, 4.76, 7.34], [6.88, 3.97, 9.68], [5.14, 3.0, 12.58], [6.72, 3.88, 14.78], [8.21, 4.74, 17.26], [5.23, 3.02, 19.68], [6.73, 3.89, 22.14], [8.23, 6.48, 2.49], [6.75, 5.62, 4.93], [9.75, 7.36, 7.38], [8.27, 6.52, 9.84], [6.76, 5.67, 12.36], [8.22, 6.46, 14.82], [9.71, 7.34, 17.26], [6.72, 5.61, 19.68], [8.23, 6.48, 22.14], [8.23, 1.29, 2.47], [6.74, 0.43, 4.93], [9.72, 2.16, 7.35], [8.29, 1.25, 9.79], [6.73, 0.35, 12.37], [8.19, 1.29, 14.78], [9.71, 2.15, 17.27], [6.72, 0.43, 19.68], [8.22, 1.29, 22.14], [9.73, 3.89, 2.49], [8.25, 3.03, 4.93], [11.25, 4.74, 7.39], [9.79, 3.89, 9.85], [8.27, 3.03, 12.35], [9.7, 3.89, 14.81], [11.2, 4.74, 17.26], [8.22, 3.02, 19.68], [9.72, 3.89, 22.14], [11.22, 6.48, 2.49], [9.73, 5.62, 4.93], [12.73, 7.35, 7.4], [11.25, 6.47, 9.86], [9.7, 5.6, 12.32], [11.19, 6.46, 14.8], [12.71, 7.34, 17.26], [9.71, 5.61, 19.68], [11.22, 6.48, 22.14], [3.74, 2.16, 3.7], [2.26, 1.3, 6.15], [0.75, 0.42, 8.57], [3.67, 2.12, 13.63], [0.72, 0.42, 16.03], [2.23, 1.29, 18.47], [3.73, 2.16, 20.92], [5.24, 4.76, 3.7], [3.75, 3.89, 6.15], [2.29, 3.03, 8.63], [5.22, 4.76, 13.54], [2.22, 3.01, 16.03], [3.73, 3.88, 18.47], [5.23, 4.75, 20.92], [6.74, 7.34, 3.7], [5.24, 6.48, 6.14], [3.76, 5.6, 8.63], [6.73, 7.34, 11.02], [6.72, 7.33, 13.62], [3.72, 5.61, 16.03], [5.22, 6.47, 18.47], [6.73, 7.34, 20.92], [6.74, 2.16, 3.7], [5.25, 1.3, 6.15], [3.78, 0.46, 8.62], [5.71, 3.08, 10.82], [6.73, 2.14, 13.53], [3.72, 0.42, 16.03], [5.22, 1.29, 18.47], [6.73, 2.16, 20.92], [8.24, 4.75, 3.7], [6.75, 3.9, 6.14], [5.24, 3.02, 8.46], [8.23, 4.75, 11.01], [8.21, 4.75, 13.62], [5.22, 3.02, 16.03], [6.72, 3.88, 18.47], [8.22, 4.75, 20.92], [9.74, 7.34, 3.7], [8.25, 6.49, 6.15], [6.76, 5.66, 8.57], [9.73, 7.36, 11.03], [9.69, 7.33, 13.63], [6.71, 5.61, 16.02], [8.22, 6.47, 18.47], [9.72, 7.34, 20.92], [9.73, 2.16, 3.7], [8.24, 1.29, 6.14], [6.74, 0.44, 8.62], [9.72, 2.15, 11.02], [9.7, 2.15, 13.62], [6.72, 0.42, 16.03], [8.22, 1.29, 18.47], [9.72, 2.16, 20.92], [11.23, 4.76, 3.7], [9.75, 3.89, 6.15], [8.28, 3.02, 8.58], [11.25, 4.73, 11.02], [11.19, 4.74, 13.63], [8.21, 3.01, 16.02], [9.71, 3.88, 18.47], [11.22, 4.75, 20.92], [12.73, 7.35, 3.7], [11.24, 6.48, 6.16], [9.76, 5.62, 8.62], [12.72, 7.33, 11.03], [12.7, 7.34, 13.63], [9.71, 5.61, 16.03], [11.21, 6.47, 18.47], [12.71, 7.34, 20.92], [3.54, 2.04, 11.02]]}, "run_times": ["search for forms and paths on the learned potential PET-MAD (179 atoms): 1,320 s on 16 vCPUs (AMD EPYC).", "r²SCAN relaxations of forms, paths and saddles in the DFT code, 18 runs (127 to 179 atoms): 209 to 2,929 s each on 8 vCPUs (AMD EPYC).", "search for forms and paths on the learned potential PET-MAD, 7 runs (127 to 179 atoms): 2 to 904 s each on 8 vCPUs (AMD EPYC, Intel Xeon).", "r²SCAN single point, with a search for lower electronic states, in the DFT code, 9 runs (128 to 180 atoms): 276 to 934 s each on 16 vCPUs (AMD EPYC).", "PBEsol stresses of the perfect crystal, for its lattice, in the DFT code (2 atoms): 5 s on 16 vCPUs (AMD EPYC).", "PBEsol single point, with a search for lower electronic states, in the DFT code, 6 runs (127 to 179 atoms): 20 to 32 s each on one H200.", "RPBE stresses of the perfect crystal, for its lattice, in the DFT code (2 atoms): 5 s on 16 vCPUs (AMD EPYC).", "RPBE single point, with a search for lower electronic states, in the DFT code, 6 runs (127 to 179 atoms): 20 to 26 s each on one H200.", "PBEsol single point, with a search for lower electronic states, in the DFT code, 2 runs (128 to 180 atoms): 163 to 419 s each on 16 vCPUs (AMD EPYC).", "RPBE single point, with a search for lower electronic states, in the DFT code, 2 runs (128 to 180 atoms): 169 to 379 s each on 16 vCPUs (AMD EPYC).", "r²SCAN single point, with a search for lower electronic states, in the DFT code, 6 runs (127 atoms): 27 to 42 s each on one H200."]}